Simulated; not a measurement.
{"formula": "Hf5Ga3S", "space_group": "P6_3/mcm", "property": "Bader charges", "method": {"name": "r²SCAN, with Bader's analysis of the density", "program": "our DFT code", "known_error": "In our tests on over 100 crystals, our DFT code's and VASP's mean charges of an element differed by 0.01 e in the median, and by about 0.3 e at most, in perchlorates, where our DFT code's match a calculation with all the electrons."}, "notes": ["Sites are numbered by element in the order of the structure's list, and are given only where an element's atoms differ by 0.05 e or more.", "A Bader charge is not an oxidation state: in a salt it's usually smaller, and in an alloy it also counts how the atoms share the space.", "Our own script averages the atoms' charges, and gives any maximum of the density on a bond between two like atoms of a non-metal or metalloid to those atoms.", "Electrons between the atoms, as in an electride, count as an atom's unless the density has a maximum there.", "The values leave out spin–orbit coupling."], "values": {"mean_charges_e": {"Hf": 1.26, "Ga": -1.59, "S": -1.53}, "charges_of_unlike_sites_e": {"Hf1": 1.07, "Hf2": 1.39}, "mean_basin_volumes_Å3": {"Hf": 15.8, "Ga": 22.8, "S": 18.2}}, "structure": {"cell": {"a": 8.065, "c": 5.884}, "sites": [["Hf", "4d", "1/3", "2/3", 0], ["Hf", "6g", 0.2577, 0, 0.25], ["Ga", "6g", 0.6033, 0, 0.25], ["S", "2b", 0, 0, 0]], "relaxed_in": "r²SCAN", "starting_structure": "a guess, made by putting other elements into another crystal's structure, and relaxing or resizing it with learned potentials"}, "ground_state": {"method": "r²SCAN", "program": "our DFT code", "energy_above_hull_meV_per_atom": 0, "magnetic_order": "none"}, "run_times": {"this_property": ["Our DFT code, r²SCAN single point with Bader charges (18 atoms, 324 k-points): 43 s on 4 vCPUs (AMD EPYC)."]}}